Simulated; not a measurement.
{"material": "I-42d ZnGeP₂(110) on Fm-3m CeO₂(110)", "family": "junctions of semiconductors and insulators", "design": {"substrate": "CeO2", "film": "ZnGeP2", "fit": 1}, "method": "One abrupt interface between two stoichiometric slabs in vacuum, at 0 K, with the film strained to the substrate. Indices are on the axes of each space group's standard setting. Each crystal was relaxed beforehand in r²SCAN+rVV10 in VASP. The learned potential PET-MAD ranked its faces and endings, and with D3 chose the arrangement, and but for magnetic metals and some other magnets set the film's thinning and inner displacements and each slab's far face, which DFT holds as they are. r²SCAN+rVV10 in our DFT code (PAW, 480 eV, dipole correction) relaxed up to 6 Å on each side of the interface, and the same atoms of each slab alone, for up to three pairs of endings. The values are those of the pair with the highest work of separation less the cost of its two cuts, which is the potential's less what the bare slabs gain in DFT. Band edges are those of the unstrained bulk crystals in HSE06, plus any spin–orbit shift from r²SCAN in VASP, lined up by the atoms' potentials in each slab's middle, and followed to the interface along any field there.", "check_against_measurements": {"summary": "The valence offsets were compared with published measurements on 103 pairs, whatever face was measured, and the conduction offsets on 40, many of them derived from measured gaps. They were 0.91 and 0.93 eV off (root mean square). Half of the valence offsets were within 0.38 eV, but 19 missed by over 1 eV, and the worst by 3.9 eV. Sorted afterwards, those with a face that is said to be made neutral by a partly filled plane, or with a warning of a field, did no better than predicting no change, and those with a gap of over 6 eV were about 1.2 eV off. The work and the dipole are unchecked. About a fifth of the library was added after this comparison: most of its magnets, ordered alloys and semimetals, every crystal of over 24 atoms, and those with Pr, Nd or a noble gas.", "properties": {"valence offset": {"bar": "missed, with a mean error in a change of 0.92 eV, against a bar of 0.35 and 1.76 for predicting no change", "least_change_taken_as_resolved": "0.95 eV"}, "conduction offset": {"bar": "missed, with a mean error in a change of 0.70 eV, against a bar of 0.35 and 1.42 for predicting no change", "least_change_taken_as_resolved": "0.95 eV"}}}, "known_limit": "Our DFT code often warns that a k-mesh, which is shifted off Γ, lacks the crystal's symmetry. For 107 bulk crystals with that warning, the HSE06 gaps were within 0.1 eV of VASP's. Its effect on the slabs is untested.", "warnings": ["Nothing tests how far the two crystals would react in time, or whether this interface could be grown. Other faces, endings or oxygen contents can give very different values."], "caution": "Some of these results are doubtful; see the notes after them.", "substrate": {"formula": "CeO2", "space_group": "Fm-3m", "lattice_lengths_A": [5.422, 5.422, 5.422], "face": "(110)", "cells_in_the_ending": 1, "outer_planes_before_relaxing": "CeO₂, CeO₂ at 1.9 Å", "on_the_relaxed_bare_face": "each element's outermost atom lies at a depth of 0.0 Å for O and 0.1 Å for Ce", "hse06_gap_eV": 3.48, "r2scan_rvv10_gap_without_spin_orbit_coupling_eV": 2.23, "spin_orbit_coupling_included": true, "bare_ionisation_energy_eV": 6.12, "bare_electron_affinity_eV": 2.65}, "film": {"formula": "ZnGeP2", "space_group": "I-42d", "lattice_lengths_A": [5.432, 5.432, 10.681], "face": "(110)", "cells_in_the_ending": 1, "outer_planes_before_relaxing": "ZnGeP₂, ZnGeP₂ at 1.9 Å", "on_the_relaxed_bare_face": "each element's outermost atom lies at a depth of 0.0 Å for P, 0.7 Å for Zn and 0.8 Å for Ge", "note": "The lattice lengths are the unstrained crystal's, and the bare levels the strained film's.", "hse06_gap_eV": 1.87, "r2scan_rvv10_gap_without_spin_orbit_coupling_eV": 1.39, "spin_orbit_coupling_included": true, "bare_ionisation_energy_eV": 5.71, "bare_electron_affinity_eV": 3.84}, "fit": "1 cell of ZnGeP₂(110) on 2 of CeO₂(110), with [1-1-1] along [1-1-2], in 41.6 Å² and 108 atoms; the film is strained by +1.5% and −0.2% in the plane and −0.4% along its normal", "values": {"valence_offset_eV": 2.6, "conduction_offset_eV": 0.99, "work_of_separation_J_per_m2": 1.4, "shortest_distance_across_A": 1.82, "interface_dipole_eV": 2.19, "alignment": "staggered (type II), with the lower conduction edge in CeO₂ and the higher valence edge in ZnGeP₂"}, "standard_errors": {"valence_offset_eV": 0.2, "conduction_offset_eV": 0.2, "interface_dipole_eV": 0.2}, "definitions": {"valence_offset_eV": "The film's valence edge less the substrate's.", "conduction_offset_eV": "The film's conduction edge less the substrate's.", "work_of_separation_J_per_m2": "The energy to part the interface into two relaxed slabs, with the film still strained.", "shortest_distance_across_A": "The shortest distance between an atom of the substrate and one of the film.", "interface_dipole_eV": "How far joining raises the film's levels against the substrate's, from where a common vacuum level puts them.", "standard_errors": "Rough allowances for tied endings, a field in a slab, charge in r²SCAN's bands or a semimetal's gap on the k-mesh. They aren't statistical, and leave out the method's own error."}, "search": ["the learned potential PET-MAD, with D3's dispersion, relaxed 32 placings, and has a work of separation of 1.59 J/m² for this one", "CeO₂ ends, before relaxing and in one cell of its face, in CeO₂, CeO₂ at 1.9 Å", "ZnGeP₂ ends, before relaxing and in one cell of its face, in ZnGeP₂, ZnGeP₂ at 1.9 Å"], "other_endings": [], "bonding": "shortest distance across 1.82 Å (Ge–O, the film's atom first); contacts within 1.17 times their covalent radii and 0.7 Å of both atoms' shortest: Ge–O 2.4 per nm² at 1.82 Å, Zn–O 2.4 per nm² at 2.02 Å, P–Ce 4.8 per nm² at 2.89–2.97 Å", "structure": {"cell_A": [[3.834, 5.422, 0.0], [-3.834, 5.422, 0.0], [0.0, 0.0, 53.76]], "symbols": "Ce O O Ce O O Ce O O Ce O O Ce O O Ce O O Ce O O Ce O O Ce O O Ce O O Ce O O Ce O O Ce O O Ce O O Ce O O Ce O O Ce O O Ce O O Ce O O Ce O O P Zn Ge P P Zn Ge P P Zn Ge P P Zn Ge P P Zn Ge P P Zn Ge P P Zn Ge P P Zn Ge P P Zn Ge P P Zn Ge P P Zn Ge P P Zn Ge P", "substrate_atoms": 60, "positions_from_the_learned_potential_A": [[-1.92, 8.13, 6.67], [-0.01, 3.99, 6.55], [0.0, 6.84, 6.55], [0.0, 10.84, 8.31], [-1.91, 6.78, 8.42], [1.92, 4.06, 8.42], [-1.92, 8.13, 10.38], [-0.0, 4.06, 10.34], [0.0, 1.35, 10.34], [-0.0, 5.42, 12.25], [-1.92, 6.78, 12.25], [1.92, 4.07, 12.25], [-1.92, 8.13, 14.16], [-0.0, 9.49, 14.16], [0.0, 1.36, 14.16], [0.0, 0.0, 16.08], [-1.92, 6.78, 16.08], [1.92, 4.07, 16.08], [1.92, 2.71, 18.0], [0.0, 4.07, 18.0], [-0.0, 6.78, 18.0], [3.83, 5.42, 19.87], [-1.92, 6.77, 19.97], [1.91, 4.07, 19.91], [-1.91, 8.14, 21.88], [-0.01, 4.02, 21.77], [-0.04, 1.31, 21.96], [0.04, 10.75, 23.66], [-1.89, 6.68, 24.02], [1.94, 4.19, 23.5], [1.92, 8.13, 6.67], [-0.01, 9.41, 6.55], [0.0, 1.42, 6.55], [0.0, 5.42, 8.31], [1.92, 6.78, 8.42], [-1.92, 4.06, 8.42], [-1.92, 2.71, 10.38], [-0.0, 9.48, 10.34], [0.0, 6.78, 10.34], [3.83, 5.42, 12.25], [1.92, 6.78, 12.25], [-1.92, 4.07, 12.25], [1.92, 8.13, 14.16], [-0.0, 4.07, 14.16], [-0.0, 6.78, 14.16], [0.0, 5.42, 16.08], [1.92, 6.78, 16.08], [-1.92, 4.07, 16.08], [1.92, 8.13, 18.0], [-0.0, 9.49, 18.0], [-0.0, 1.36, 18.0], [0.01, 5.42, 19.88], [1.92, 6.78, 19.92], [-1.91, 4.06, 19.9], [-1.92, 2.74, 21.8], [0.01, 9.45, 21.75], [0.05, 6.73, 21.95], [-0.04, 5.32, 23.68], [1.88, 6.69, 24.36], [-1.94, 4.1, 23.54], [1.85, 6.23, 47.21], [-0.1, 10.51, 46.52], [0.07, 5.13, 46.49], [-1.9, 6.22, 46.98], [-0.04, 3.37, 45.01], [1.89, 7.39, 45.1], [-1.95, 7.47, 45.01], [-0.02, 8.79, 44.96], [-1.96, 6.11, 43.08], [-0.04, 4.74, 43.06], [-0.02, 10.16, 43.07], [1.91, 6.09, 43.08], [-0.01, 8.8, 41.18], [-1.95, 7.44, 41.16], [1.89, 7.44, 41.16], [-0.04, 3.37, 41.15], [1.87, 6.08, 39.26], [-0.03, 10.15, 39.25], [-0.03, 4.73, 39.25], [-1.93, 6.09, 39.23], [-0.01, 3.37, 37.35], [1.89, 7.44, 37.34], [-1.95, 7.44, 37.34], [-0.04, 8.79, 37.32], [-1.96, 6.08, 35.44], [-0.03, 4.73, 35.42], [-0.03, 10.15, 35.43], [1.9, 6.09, 35.41], [-0.01, 8.8, 33.53], [-1.95, 7.44, 33.51], [1.89, 7.44, 33.51], [-0.04, 3.37, 33.5], [1.87, 6.08, 31.61], [-0.03, 10.15, 31.6], [-0.03, 4.73, 31.6], [-1.93, 6.09, 31.58], [-0.02, 3.37, 29.72], [1.89, 7.43, 29.66], [-1.94, 7.43, 29.65], [-0.04, 8.79, 29.71], [-1.94, 6.07, 27.75], [-0.01, 4.72, 27.8], [-0.03, 10.17, 27.82], [1.9, 6.09, 27.74], [-0.0, 8.83, 25.96], [-1.95, 7.52, 25.81], [1.96, 7.6, 25.91], [0.01, 3.43, 25.9]], "relaxed_positions_A": [[-1.92, 8.13, 6.67], [-0.01, 3.99, 6.55], [0.0, 6.84, 6.55], [0.0, 10.84, 8.31], [-1.91, 6.78, 8.42], [1.92, 4.06, 8.42], [-1.92, 8.13, 10.38], [-0.0, 4.06, 10.34], [0.0, 1.35, 10.34], [0.0, 5.42, 12.25], [-1.92, 6.78, 12.25], [1.92, 4.07, 12.25], [-1.92, 8.13, 14.16], [0.0, 9.49, 14.16], [0.0, 1.36, 14.16], [0.0, 0.0, 16.08], [-1.92, 6.78, 16.08], [1.92, 4.07, 16.08], [1.92, 2.71, 18.0], [0.0, 4.07, 18.0], [0.0, 6.78, 18.0], [3.83, 5.41, 19.9], [-1.92, 6.78, 19.96], [1.91, 4.07, 19.9], [-1.91, 8.13, 21.88], [-0.01, 4.01, 21.76], [-0.04, 1.31, 21.94], [0.04, 10.76, 23.66], [-1.9, 6.7, 23.99], [1.94, 4.21, 23.48], [1.92, 8.13, 6.67], [-0.01, 9.41, 6.55], [0.0, 1.42, 6.55], [0.0, 5.42, 8.31], [1.92, 6.78, 8.42], [-1.92, 4.06, 8.42], [-1.92, 2.71, 10.38], [-0.0, 9.48, 10.34], [0.0, 6.78, 10.34], [3.83, 5.42, 12.25], [1.92, 6.78, 12.25], [-1.92, 4.07, 12.25], [1.92, 8.13, 14.16], [0.0, 4.07, 14.16], [0.0, 6.78, 14.16], [0.0, 5.42, 16.08], [1.92, 6.78, 16.08], [-1.92, 4.07, 16.08], [1.92, 8.13, 18.0], [0.0, 9.49, 18.0], [0.0, 1.36, 18.0], [0.01, 5.41, 19.9], [1.92, 6.78, 19.92], [-1.91, 4.07, 19.9], [-1.92, 2.73, 21.82], [0.01, 9.44, 21.74], [0.04, 6.73, 21.93], [-0.04, 5.32, 23.68], [1.88, 6.71, 24.31], [-1.94, 4.11, 23.53], [1.86, 6.25, 47.21], [-0.1, 10.53, 46.51], [0.08, 5.15, 46.49], [-1.89, 6.24, 46.98], [-0.04, 3.39, 45.01], [1.89, 7.41, 45.09], [-1.95, 7.49, 45.01], [-0.01, 8.81, 44.95], [-1.95, 6.13, 43.08], [-0.03, 4.76, 43.06], [-0.01, 10.18, 43.06], [1.91, 6.11, 43.07], [-0.01, 8.82, 41.17], [-1.94, 7.46, 41.16], [1.89, 7.46, 41.16], [-0.04, 3.39, 41.14], [1.88, 6.1, 39.26], [-0.02, 10.17, 39.25], [-0.03, 4.75, 39.25], [-1.93, 6.11, 39.23], [-0.01, 3.39, 37.35], [1.89, 7.46, 37.33], [-1.94, 7.46, 37.33], [-0.04, 8.81, 37.32], [-1.96, 6.1, 35.43], [-0.02, 4.75, 35.42], [-0.03, 10.17, 35.42], [1.91, 6.11, 35.4], [-0.01, 8.82, 33.52], [-1.94, 7.46, 33.51], [1.89, 7.46, 33.5], [-0.04, 3.39, 33.49], [1.88, 6.1, 31.61], [-0.02, 10.17, 31.59], [-0.03, 4.75, 31.59], [-1.93, 6.11, 31.58], [-0.01, 3.38, 29.71], [1.89, 7.45, 29.66], [-1.94, 7.45, 29.66], [-0.04, 8.81, 29.7], [-1.94, 6.08, 27.75], [-0.0, 4.73, 27.81], [-0.04, 10.18, 27.82], [1.9, 6.12, 27.72], [-0.0, 8.84, 25.93], [-1.96, 7.52, 25.83], [1.97, 7.61, 25.89], [0.0, 3.45, 25.88]], "largest_force_eV_per_A": 0.015}, "notes_on_the_results": {"warnings": ["In r²SCAN's narrower gaps the two crystals' bands overlap, so charge that passes between them may make the offsets too small."]}, "run_times": ["structure search with the learned potential PET-MAD and D3 (108 atoms): 255 s on 16 vCPUs (AMD EPYC).", "r²SCAN+rVV10 potentials and edges of a bulk crystal in our DFT code (3 atoms): 14 s on 16 vCPUs (AMD EPYC).", "HSE06 band edges of a bulk crystal in our DFT code (3 atoms): 74 s on 16 vCPUs (AMD EPYC).", "r²SCAN+rVV10 potentials and edges of a bulk crystal in our DFT code (8 atoms): 5 s on 16 vCPUs (AMD EPYC).", "HSE06 band edges of a bulk crystal in our DFT code (8 atoms): 21 s on 16 vCPUs (AMD EPYC).", "r²SCAN+rVV10 relaxation of a slab in our DFT code, 2 runs (60 to 108 atoms): 355 to 4,817 s each on 16 vCPUs (AMD EPYC).", "r²SCAN+rVV10 single point of a slab in our DFT code, 2 runs (60 to 108 atoms): 222 to 1,230 s each on 16 vCPUs (AMD EPYC).", "r²SCAN+rVV10 relaxation of a slab in our DFT code (48 atoms): 92 s on 16 vCPUs (AMD EPYC).", "r²SCAN+rVV10 single point of a slab in our DFT code (48 atoms): 39 s on 16 vCPUs (Intel Xeon)."]}